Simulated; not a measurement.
{"formula": "Gd2Sc2Ge2C", "space_group": "I4/mmm", "property": "plasma frequency and Fermi velocity", "method": {"name": "r²SCAN", "program": "The DFT code and BoltzTraP2 26.3.1", "known_error": "In our tests on 28 metals, its plasma frequencies missed the measured ones by 13% in the median and were mostly too high, most of all in the magnets Fe and FeSn, at 1.7 and 2.6 times the measured."}, "notes": ["BoltzTraP2 interpolated the bands from 4348 irreducible k-points. The sums over the Fermi surface are at 300 K, without spin–orbit coupling. The plasma frequency is Drude's, unscreened. All electrons are taken to have one mean free path λ, which isn't calculated. Correlations that make electrons heavier are left out.", "These are the figures of the magnetic order that is given, and can change much with that order.", "The remaining notes are on the crystal's structure and ground state.", "r²SCAN can choose the wrong magnetic order in a metal."], "caution": "Some of these results are doubtful; see the notes after them.", "structure": {"cell": {"a": 4.408, "c": 15.229}, "sites": [["Gd", "4e", 0, 0, 0.1653], ["Sc", "4c", 0, 0.5, 0], ["Ge", "4e", 0, 0, 0.3683], ["C", "2a", 0, 0, 0]], "relaxed_in": "r²SCAN", "starting_structure": "a guess, made by putting other elements into another crystal's structure, and relaxing or resizing it with learned potentials"}, "values": {"plasma_frequency_eV": 1.13, "rms_fermi_velocity_1e5_m_per_s": 4.1, "resistivity_times_mean_free_path_1e-16_ohm_m2": 174, "lowest_plasma_frequency_eV": 0.92, "highest_plasma_frequency_eV": 1.45, "resistivity_times_mean_free_path_along_best_axis_1e-16_ohm_m2": 117, "resistivity_times_mean_free_path_along_worst_axis_1e-16_ohm_m2": 231}, "ground_state": {"method": "r²SCAN", "program": "dft", "energy_above_hull_meV_per_atom": 0, "magnetic_order": "antiferromagnetic"}, "notes_on_the_results": {"notes": ["The plasma frequency is 0.92 eV in the ab plane and 1.45 along c, with a root mean square of 1.13. On their own k-mesh, these sums have 0.061 states per eV and atom at the Fermi level.", "The resistivity times λ is 231 × 10⁻¹⁶ Ω m² in the ab plane and 117 along c, with a harmonic mean of 174.", "In this method it has few carriers, whose number rests on a slight overlap of the bands, so these figures are only rough."]}, "run_times": {"this_property": ["r²SCAN single point with band energies, 19 runs (14 atoms, 288 k-points, spin-polarised): from 53 s to 4.9 min (both of those: bands at 544 k-points) on 16 vCPUs, summing to 42 min.", "BoltzTraP2, band interpolation and Boltzmann transport, 4 runs (14 atoms): from 3 s (10 bands, 82 irreducible k-points) to 12 s (12 bands, 1,564 irreducible k-points) on 4 vCPUs (Intel Xeon), summing to 24 s.", "BoltzTraP2, band interpolation and Boltzmann transport (14 atoms, 12 bands, 4,348 irreducible k-points): 42 s on 32 vCPUs (Intel Xeon).", "Together these used 12 vCPU-hours."]}}